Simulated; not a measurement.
{"property": "nucleation of a metal on a surface: a small cluster", "metal": "Ti", "atoms": 3, "substrate": "θ-TaN(0001), with a full layer of NH in the places of the next N", "series": ["Ti clusters on θ-TaN(0001), with a full layer of NH in the places of the next N, by the number of atoms", "Clusters of 3 atoms on θ-TaN(0001), with a full layer of NH in the places of the next N, by the metal", "Clusters of 3 Ti atoms, by the substrate"], "slab": "The slab was cut from the bulk crystal, with 7 atomic layers, and Ta outermost on both sides before its top was covered. The lowest 3 are held at the bulk's places. Its cell has 108 atoms. θ-TaN has the structure of WC, and isn't the usual hexagonal phase, ε. Barrier films are mostly cubic or amorphous. The full, ordered layer is an idealised ending.", "method": "Plane-wave PAW DFT, with a dipole correction, a 3×3 k-mesh and 0.15 eV of Gaussian smearing, from which the energies are extrapolated to none. PBEsol (cutoff 510 eV) chose the structures. r²SCAN+rVV10 (510 eV) and RPBE (510 eV) relaxed those again wherever they give a value, with no wider search. All are on r²SCAN+rVV10's lattice. In the DFT code each final energy had a search for lower electronic states with collinear spins, which doesn't try every magnetic order. There is no spin–orbit, zero-point or thermal term, and no vibrations were calculated. The free atom is in each method's lowest state, which needn't be the real atom's.", "search": "The learned potentials PET-MAD-S v1.6.0 and PET-OMat-S v1.0.0 (with D3) and a third one relaxed 594 random, grown and altered starts, some of them as deep as the lone adatom, and any that split or came within 4.3 Å of its periodic image was dropped. PBEsol at 450 eV on a 2×2 k-mesh shifted off Γ began to relax 20 of their low structures, and went on with 1, of which 1 had the full settings. A potential also chose some of the relaxations' steps, but every structure here ends on DFT's own forces (at most 0.06 eV/Å, or 0.08 in the other relaxed methods).", "definitions": "On the learned potentials most of this metal's clusters break bonds of this surface, so flat and heaped ones aren't compared. The energies are of the lowest structure that was met by relaxing clusters onto the surface, and include any reaction, so the binding against free atoms is only a lower bound. A positive binding is a gain.", "known_errors": "This method missed our own marks against measurements. In r²SCAN+rVV10, dimers' binding on metals had a median error of 47% (0.09 eV; always guessing the measured median gives 34%), too strong in 6 of 14, with the right sign in 10 of 11 changes over 0.1 eV. Lone atoms' binding, nearly all on metals, had a median error of 26% (0.53 eV; always guessing the measured median gives 15%), too strong in 21 of 26, with the right sign in 48 of 62 changes over 0.1 eV. Whether the flat cluster of six is the lower gave the observed wetting in 50 of 59 pairs, and wrongly said 'wets' in 9 and 'does not wet' in 0, while guessing that metals alone are wetted gets 50. No nitride, silica or passivated face was among these. A search of twice the effort from another seed, on 5 random pairs of this sort, ended over 0.1 eV lower for 3 of 10 structures and as much higher for 1 (by at most 0.6 eV, or 4% of that one's binding against free atoms).", "doubts": ["Some of these results are doubtful; see the notes after them."], "energies_eV": {"binding per atom, against lone adatoms": {"PBEsol": 0.31, "r²SCAN+rVV10": 0.25, "RPBE": 0.19}, "energy per atom over the bulk metal": {"PBEsol": -1.63, "r²SCAN+rVV10": -1.94, "RPBE": -1.54}, "binding per atom, against free atoms": {"PBEsol": 7.46, "r²SCAN+rVV10": 6.81, "RPBE": 6.35}}, "agreement_on_the_sign": {"binding per atom, against lone adatoms": "all 3 methods agree"}, "structures_in_PBEsol": {"surface_cell_ang": [[10.15, 0.0], [-5.07, 8.79]], "lowest": {"shape": "a line", "distances_between_neighbours_ang": [2.88, 2.89], "each_atom's_nearest_in_the_slab_ang": ["N 1.84, H 1.88, H 1.90, N 2.00, N 2.03", "H 1.81, N 1.85, H 1.91, N 1.99, H 2.05, N 2.06", "H 1.78, H 1.90, N 1.93, N 1.98, N 2.02"], "heights_over_the_clean_slab's_highest_atom_but_H_ang": [1.08, 1.09, 1.11], "slab_bonds_parted": {"H–N": 4}, "largest_move_of_a_slab_atom_but_H_ang": 0.13, "bader_charge_e": 5.24, "atoms'_Hirshfeld_moments_muB": [0.0, 0.0, 0.0], "moment_of_the_cell_muB": 0.0, "work_function_eV": 4.56, "binding_within_the_cluster_lifted_off_and_frozen_eV": 3.68, "binding_of_that_frozen_cluster_to_the_slab_eV": 18.69, "distance_to_its_periodic_image_ang": 5.7, "atoms_from_its_middle_ang": ["Ti -0.03 -0.06 -0.01", "Ti 2.46 -1.49 0.00", "Ti -2.43 1.55 0.02"], "nearest_slab_atoms_ang": ["H -2.99 2.29 1.53", "H 3.52 -1.84 1.42", "N -0.82 -1.38 -1.04", "N 1.73 -2.85 -1.03", "H 1.06 -1.02 1.19", "H -1.41 0.47 1.19", "N -0.78 1.55 -1.00", "N -3.34 0.10 -0.96", "N 1.71 0.07 -0.99", "N -3.36 3.04 -0.99", "H 4.52 -1.52 0.02", "N 4.26 -1.39 -1.00", "H -3.56 3.41 -0.03", "H -3.55 -0.51 -0.15", "Ta 0.87 -1.39 -2.35", "Ta -1.66 0.07 -2.34", "Ta -1.65 3.02 -2.30", "Ta 3.42 -2.86 -2.33", "Ta -4.23 1.55 -2.29", "Ta 3.41 0.10 -2.29", "Ta 0.88 1.55 -2.29", "H 4.25 -4.27 -0.06"]}}, "lone_adatom": {"binding_against_the_free_atom_eV": {"PBEsol": 7.15, "r²SCAN+rVV10": 6.57, "RPBE": 6.16}, "in_PBEsol": {"each_atom's_nearest_in_the_slab_ang": ["H 1.80, N 1.83, N 1.97, N 1.97"], "heights_over_the_clean_slab's_highest_atom_but_H_ang": [1.06], "slab_bonds_parted": {"H–N": 1}, "largest_move_of_a_slab_atom_but_H_ang": 0.14, "bader_charge_e": 1.75, "atoms'_Hirshfeld_moments_muB": [0.0], "moment_of_the_cell_muB": 0.0, "work_function_eV": 3.6}}, "free_atom's_unpaired_electrons": {"PBEsol": 4.0, "r²SCAN+rVV10": 4.0, "RPBE": 3.7}, "bulk_metal_cohesive_energy_eV": {"PBEsol": 5.82, "r²SCAN+rVV10": 4.88, "RPBE": 4.81}, "clean_slab_in_PBEsol": {"work_function_eV": 2.85}, "other_runs": "Those of the lone adatom, the clean slab and the other references are in this pair's record of two atoms, and each smaller cluster's in its own.", "notes_on_the_results": {"doubts": ["On the learned potentials, bonds of the slab parted under 94% of the clusters of four that were let down on it. Such structures are many, so a lower one may well have been missed, for the lone adatom too.", "The program questioned the state or energy of the lowest cluster in r²SCAN+rVV10 (unconfirmed_state) and the clean slab in r²SCAN+rVV10 (lower_energy_magnetic_state).", "The clean slab is magnetic in r²SCAN+rVV10, which may be an artefact, and the energies there include whatever of that magnetism the metal quenches."]}, "run_times": ["relaxations with a learned potential, and not DFT, 2 runs (111 atoms): 10 to 18 s each on one shared H100.", "search for a cluster's structures on the learned potential PET-MAD-S v1.6.0 (111 atoms): 1,125 s on 8 vCPUs (Intel Xeon).", "search for a cluster's structures on the learned potential PET-OMat-S v1.0.0 (111 atoms): 953 s on 8 vCPUs (AMD EPYC).", "PBEsol points of a first look at a cluster, in the DFT code, 4 runs (111 atoms): 143 to 244 s each on 16 vCPUs (AMD EPYC, Intel Xeon, Intel Xeon 6975P-C).", "PBEsol points of a first look at a cluster (first steps chosen on PET-MAD-S v1.6.0, corrected to them), in the DFT code, 3 runs (111 atoms): 157 to 576 s each on 16 vCPUs (AMD EPYC, Intel Xeon).", "PBEsol points of a first look at a cluster (first steps chosen on PET-OMat-S v1.0.0, corrected to them), in the DFT code, 5 runs (111 atoms): 170 to 287 s each on 16 vCPUs (AMD EPYC, Intel Xeon, Intel Xeon 6975P-C).", "PBEsol points that relax a cluster, with the search for lower states (first steps chosen on PET-MAD-S v1.6.0, corrected to them), in the DFT code (111 atoms): 397 s on 32 vCPUs (Intel Xeon).", "search for a cluster's structures at the lone adatom's depth, on the learned potential PET-MAD-S v1.6.0, 3 runs (111 atoms): 104 to 115 s each on 16 vCPUs (AMD EPYC).", "search for a cluster's structures at the lone adatom's depth, on the learned potential PET-OMat-S v1.0.0, 3 runs (111 atoms): 84 to 99 s each on 16 vCPUs (AMD EPYC).", "PBEsol points of a first look at a cluster (first steps chosen on PET-MAD-S v1.6.0, corrected to them), in the DFT code, 4 runs (111 atoms): 22 to 26 s each on one H100.", "PBEsol points of a first look at a cluster (first steps chosen on PET-OMat-S v1.0.0, corrected to them), in the DFT code, 2 runs (111 atoms): 27 to 33 s each on one H100.", "r²SCAN+rVV10 points that relax a cluster, with the search for lower states (first steps chosen on PET-MAD-S v1.6.0, corrected to them), in the DFT code (111 atoms): 5,056 s on 32 vCPUs (AMD EPYC 9755).", "RPBE points that relax a cluster, with the search for lower states (first steps chosen on PET-MAD-S v1.6.0, corrected to them), in the DFT code (111 atoms): 639 s on 32 vCPUs (AMD EPYC).", "PBEsol single points of a cluster lifted off its slab, with the search for lower states, in the DFT code (3 atoms): 88 s on 8 vCPUs (AMD EPYC 9755)."]}